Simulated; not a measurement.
{"material": "Imma Ca₃GeO(121) on P-4m2 AlGaAs₂(100) [zincblende (110)]", "family": "junctions of semiconductors and insulators", "design": {"substrate": "AlGaAs2", "film": "Ca3GeO", "fit": 1}, "method": "One abrupt interface between two stoichiometric slabs in vacuum, at 0 K, with the film strained to the substrate. Indices are on the axes of each space group's standard setting. Each crystal was relaxed beforehand in r²SCAN+rVV10 in VASP. The learned potential PET-MAD ranked its faces and endings, and with D3 chose the arrangement, and but for magnetic metals and some other magnets set the film's thinning and inner displacements and each slab's far face, which DFT holds as they are. r²SCAN+rVV10 in our DFT code (PAW, 480 eV, dipole correction) relaxed up to 6 Å on each side of the interface, and the same atoms of each slab alone, for up to three pairs of endings. The values are those of the pair with the highest work of separation less the cost of its two cuts, which is the potential's less what the bare slabs gain in DFT. Band edges are those of the unstrained bulk crystals in HSE06, plus any spin–orbit shift from r²SCAN in VASP, lined up by the atoms' potentials in each slab's middle, and followed to the interface along any field there.", "check_against_measurements": {"summary": "The valence offsets were compared with published measurements on 103 pairs, whatever face was measured, and the conduction offsets on 40, many of them derived from measured gaps. They were 0.91 and 0.93 eV off (root mean square). Half of the valence offsets were within 0.38 eV, but 19 missed by over 1 eV, and the worst by 3.9 eV. Sorted afterwards, those with a face that is said to be made neutral by a partly filled plane, or with a warning of a field, did no better than predicting no change, and those with a gap of over 6 eV were about 1.2 eV off. The work and the dipole are unchecked. About a fifth of the library was added after this comparison: most of its magnets, ordered alloys and semimetals, every crystal of over 24 atoms, and those with Pr, Nd or a noble gas.", "properties": {"valence offset": {"bar": "missed, with a mean error in a change of 0.92 eV, against a bar of 0.35 and 1.76 for predicting no change", "least_change_taken_as_resolved": "0.95 eV"}, "conduction offset": {"bar": "missed, with a mean error in a change of 0.70 eV, against a bar of 0.35 and 1.42 for predicting no change", "least_change_taken_as_resolved": "0.95 eV"}}}, "known_limit": "Our DFT code often warns that a k-mesh, which is shifted off Γ, lacks the crystal's symmetry. For 107 bulk crystals with that warning, the HSE06 gaps were within 0.1 eV of VASP's. Its effect on the slabs is untested.", "warnings": ["Under this face, AlGaAs₂'s ordered cell has planes with unlike shares of Ga and Al, where a random alloy's are alike. So its bare levels and the values belong to this ordering and ending, and needn't be the alloy's.", "AlGaAs₂ is a small ordered cell, which stands for a crystal whose mixed atoms are usually disordered. Its gap and band edges may differ from a random one's by a few tenths of an eV.", "Nothing tests how far the two crystals would react in time, or whether this interface could be grown. Other faces, endings or oxygen contents can give very different values."], "caution": "Some of these results are doubtful; see the notes after them.", "substrate": {"formula": "AlGaAs2", "space_group": "P-4m2", "lattice_lengths_A": [3.996, 3.996, 5.672], "face": "(100)", "cells_in_the_ending": 1, "outer_planes_before_relaxing": "AlAs, GaAs at 2.0 Å", "on_the_relaxed_bare_face": "each element's outermost atom lies at a depth of 0.0 Å for As, 0.7 Å for Al and 2.1 Å for Ga", "hse06_gap_eV": 1.75, "r2scan_rvv10_gap_without_spin_orbit_coupling_eV": 1.46, "spin_orbit_coupling_included": true, "bare_ionisation_energy_eV": 5.41, "bare_electron_affinity_eV": 3.66}, "film": {"formula": "Ca3GeO", "space_group": "Imma", "lattice_lengths_A": [6.639, 9.387, 6.67], "face": "(121)", "cells_in_the_ending": 1, "outer_planes_before_relaxing": "Ca₂, Ca₂Ge₂O₂ at 1.5 Å (the cut goes through a plane of Ca₄, and leaves it partly filled, with Ca₂)", "on_the_relaxed_bare_face": "each element's outermost atom lies at a depth of 0.0 Å for Ca, 1.2 Å for O and 1.3 Å for Ge", "note": "The lattice lengths are the unstrained crystal's, and the bare levels the strained film's.", "hse06_gap_eV": 0.61, "r2scan_rvv10_gap_without_spin_orbit_coupling_eV": 0.4, "spin_orbit_coupling_included": true, "bare_ionisation_energy_eV": 2.22, "bare_electron_affinity_eV": 1.61}, "fit": "1 cell of Ca₃GeO(121) on 3 of AlGaAs₂(100), with [1-11] along [011], in 68.0 Å² and 142 atoms; the film is strained by +4.4% and +4.1% in the plane and −1.8% along its normal", "values": {"valence_offset_eV": 1.33, "conduction_offset_eV": 0.19, "work_of_separation_J_per_m2": 1.15, "shortest_distance_across_A": 2.51, "interface_dipole_eV": -1.86, "alignment": "staggered (type II), with the lower conduction edge in AlGaAs₂ and the higher valence edge in Ca₃GeO"}, "standard_errors": {}, "definitions": {"valence_offset_eV": "The film's valence edge less the substrate's.", "conduction_offset_eV": "The film's conduction edge less the substrate's.", "work_of_separation_J_per_m2": "The energy to part the interface into two relaxed slabs, with the film still strained.", "shortest_distance_across_A": "The shortest distance between an atom of the substrate and one of the film.", "interface_dipole_eV": "How far joining raises the film's levels against the substrate's, from where a common vacuum level puts them."}, "search": ["the learned potential PET-MAD, with D3's dispersion, relaxed 64 placings of 4 pairs of endings, and has a work of separation of 1.23 J/m² for this one", "AlGaAs₂ ends, before relaxing and in one cell of its face, in AlAs, GaAs at 2.0 Å", "Ca₃GeO ends, before relaxing and in one cell of its face, in Ca₂, Ca₂Ge₂O₂ at 1.5 Å (the cut goes through a plane of Ca₄, and leaves it partly filled, with Ca₂)", "AlGaAs₂'s indices are on its ordered cell's axes, and its (100) is the (110) face of its parent zincblende"], "other_endings": ["in the same DFT with Ca₃GeO ending in Ca₂, Ca₂Ge₂O₂ at 1.8 Å (the cut goes through a plane of Ca₄, and leaves it partly filled, with Ca₂), which ranks 0.06 J/m² behind: valence offset +1.04 eV, conduction offset −0.10 eV, dipole −2.18 eV and work of separation 1.21 J/m², with a bare ionisation energy of 2.20 eV for Ca₃GeO and Ge–Al nearest across (its joined cell's furthest atom, of Al, moved 1.65 Å; less sure, for a rearranged joined cell)", "in the same DFT with AlGaAs₂ ending in GaAs, AlAs at 2.0 Å, which ranks 0.07 J/m² behind: valence offset +1.28 eV, conduction offset +0.14 eV, dipole −2.00 eV and work of separation 1.08 J/m², with a bare ionisation energy of 5.51 eV for AlGaAs₂ and Ge–Ga nearest across (its joined cell's furthest atom, of Ga, moved 0.93 Å)"], "bonding": "shortest distance across 2.51 Å (Ge–Al, the film's atom first); contacts within 1.17 times their covalent radii and 0.7 Å of both atoms' shortest: Ge–Al 2.9 per nm² at 2.51–2.60 Å, Ca–As 10.3 per nm² at 2.79–3.45 Å, Ca–Al 4.4 per nm² at 3.01–3.25 Å, Ca–Ga 1.5 per nm² at 3.44 Å", "structure": {"cell_A": [[3.996, 5.672, 0.0], [-7.992, 5.672, 0.0], [0.0, 0.0, 60.48]], "symbols": "Ga As Al As Ga As Al As Ga As Al As Ga As Al As Ga As Al As Ga As Al As Ga As Al As Ga As Al As Ga As Al As Ga As Al As Ga As Al As Ga As Al As Ga As Al As Ga As Al As Ga As Al As Ga As Al As Ga As Al As Ga As Al As Ca Ca Ca Ge O O Ge Ca Ca Ca Ca Ca Ca Ge O O Ge Ca Ca Ca Ca Ca Ca Ge O O Ge Ca Ca Ca Ca Ca Ca Ge O O Ge Ca Ca Ca Ca Ca Ca Ge O O Ge Ca Ca Ca Ca Ca Ca Ge O O Ge Ca Ca Ca Ca Ca Ca Ge O O Ge Ca Ca Ca", "substrate_atoms": 72, "positions_from_the_learned_potential_A": [[-4.0, 5.25, 8.24], [-2.0, 9.75, 7.55], [-2.0, 8.52, 9.68], [-4.0, 7.1, 9.8], [-3.99, 5.65, 11.8], [-2.0, 9.89, 11.75], [-2.0, 8.51, 13.78], [-4.0, 7.09, 13.78], [-4.0, 5.67, 15.77], [-2.0, 9.92, 15.77], [-2.0, 8.51, 17.77], [-4.0, 7.09, 17.77], [-4.0, 5.67, 19.77], [-2.0, 9.92, 19.77], [-2.0, 8.51, 21.77], [-4.0, 7.09, 21.77], [-4.0, 5.67, 23.77], [-2.0, 9.92, 23.77], [-1.99, 8.53, 25.73], [-4.0, 7.13, 25.74], [-3.85, 5.67, 27.67], [-6.03, 4.45, 27.67], [-2.02, 8.0, 28.71], [-3.81, 6.96, 29.78], [-4.0, 10.93, 8.24], [1.99, 4.08, 7.55], [2.0, 2.85, 9.68], [-0.0, 1.43, 9.8], [-3.99, 11.33, 11.8], [2.0, 4.22, 11.75], [2.0, 2.84, 13.78], [-0.0, 1.42, 13.78], [0.0, 0.0, 15.77], [2.0, 4.25, 15.77], [2.0, 2.84, 17.77], [-0.0, 1.42, 17.77], [0.0, 0.0, 19.77], [2.0, 4.25, 19.77], [2.0, 2.84, 21.77], [-0.0, 1.42, 21.77], [0.0, 0.0, 23.77], [2.0, 4.25, 23.77], [1.96, 2.85, 25.82], [-0.03, 1.41, 25.75], [3.79, 5.72, 27.77], [1.96, 4.1, 27.97], [-5.97, 7.95, 30.01], [-0.13, 1.16, 29.9], [-0.0, 5.25, 8.24], [-2.0, 4.08, 7.55], [-2.0, 2.85, 9.68], [-0.0, 7.1, 9.8], [0.0, 5.65, 11.8], [-2.0, 4.22, 11.75], [-2.0, 2.84, 13.78], [-0.0, 7.09, 13.78], [-0.0, 5.67, 15.77], [-2.0, 4.25, 15.77], [-2.0, 2.84, 17.77], [-0.0, 7.09, 17.77], [-0.0, 5.67, 19.77], [-2.0, 4.25, 19.77], [-2.0, 2.84, 21.77], [-0.0, 7.09, 21.77], [-0.0, 5.67, 23.77], [-2.0, 4.25, 23.77], [-1.97, 2.86, 25.77], [0.03, 7.12, 25.75], [0.07, 5.65, 27.68], [-1.91, 4.21, 27.84], [-1.94, 2.94, 30.02], [0.02, 7.25, 29.64], [-3.5, 7.09, 52.93], [-0.88, 2.31, 52.93], [-4.3, 10.25, 51.68], [-6.2, 7.61, 51.65], [1.97, 6.37, 51.73], [-2.39, 8.71, 51.73], [-2.26, 4.69, 51.68], [-0.13, 7.67, 51.65], [0.6, 4.62, 50.46], [-5.21, 4.93, 50.46], [-1.14, 1.62, 49.84], [-2.99, 7.61, 49.84], [-2.31, 4.52, 48.55], [-0.17, 7.54, 48.48], [-4.19, 6.09, 48.47], [-0.19, 3.3, 48.47], [-4.17, 10.35, 48.49], [-6.06, 7.69, 48.45], [-5.33, 4.57, 47.05], [0.77, 4.95, 47.04], [-3.11, 7.27, 46.71], [-1.02, 1.97, 46.71], [-4.28, 10.2, 45.33], [-6.17, 7.53, 45.24], [1.83, 6.1, 45.25], [-2.17, 8.94, 45.25], [-2.17, 4.67, 45.25], [-0.06, 7.68, 45.16], [0.67, 4.56, 43.78], [-5.22, 4.94, 43.78], [-1.11, 1.58, 43.45], [-3.01, 7.63, 43.45], [-2.28, 4.51, 42.07], [-0.17, 7.51, 41.98], [-4.16, 6.09, 41.98], [-0.17, 3.25, 41.98], [-4.17, 10.33, 41.99], [-6.05, 7.66, 41.9], [-5.32, 4.55, 40.52], [0.78, 4.92, 40.52], [-3.11, 7.24, 40.19], [-1.01, 1.94, 40.19], [-4.28, 10.17, 38.81], [-6.16, 7.5, 38.71], [1.83, 6.07, 38.72], [-2.16, 8.91, 38.72], [-2.17, 4.65, 38.72], [-0.05, 7.65, 38.64], [0.68, 4.53, 37.26], [-5.21, 4.91, 37.26], [-1.1, 1.55, 36.93], [-3.01, 7.6, 36.92], [-2.26, 4.52, 35.46], [-0.19, 7.46, 35.55], [-4.17, 6.02, 35.46], [-0.16, 3.21, 35.52], [-4.12, 10.36, 35.55], [-5.99, 7.62, 35.45], [-5.41, 4.5, 34.12], [0.98, 4.79, 34.17], [-3.22, 7.23, 33.08], [-0.9, 1.89, 33.52], [-4.22, 10.32, 32.18], [-6.06, 7.94, 32.54], [1.7, 5.97, 32.47], [-2.12, 9.1, 32.3], [-2.18, 4.34, 32.22], [-0.01, 7.56, 32.54], [0.57, 4.75, 30.93], [-4.96, 4.56, 30.73]], "relaxed_positions_A": [[-4.0, 5.25, 8.24], [-2.0, 9.75, 7.55], [-2.0, 8.52, 9.68], [-4.0, 7.1, 9.8], [-3.99, 5.65, 11.8], [-2.0, 9.89, 11.75], [-2.0, 8.51, 13.78], [-4.0, 7.09, 13.78], [-4.0, 5.67, 15.77], [-2.0, 9.92, 15.77], [-2.0, 8.51, 17.77], [-4.0, 7.09, 17.77], [-4.0, 5.67, 19.77], [-2.0, 9.92, 19.77], [-2.0, 8.51, 21.77], [-4.0, 7.09, 21.77], [-4.0, 5.67, 23.77], [-2.0, 9.92, 23.77], [-2.0, 8.53, 25.74], [-4.0, 7.12, 25.72], [-3.86, 5.66, 27.66], [-6.04, 4.44, 27.68], [-2.02, 8.07, 28.89], [-3.85, 6.96, 29.74], [-4.0, 10.93, 8.24], [1.99, 4.08, 7.55], [2.0, 2.85, 9.68], [-0.0, 1.43, 9.8], [-3.99, 11.33, 11.8], [2.0, 4.22, 11.75], [2.0, 2.84, 13.78], [0.0, 1.42, 13.78], [0.0, 0.0, 15.77], [2.0, 4.25, 15.77], [2.0, 2.84, 17.77], [0.0, 1.42, 17.77], [0.0, 0.0, 19.77], [2.0, 4.25, 19.77], [2.0, 2.84, 21.77], [0.0, 1.42, 21.77], [0.0, 0.0, 23.77], [2.0, 4.25, 23.77], [1.95, 2.84, 25.83], [-0.03, 1.39, 25.74], [3.77, 5.71, 27.78], [1.93, 4.07, 27.97], [-6.01, 7.93, 30.02], [-0.16, 1.14, 29.9], [-0.0, 5.25, 8.24], [-2.0, 4.08, 7.55], [-2.0, 2.85, 9.68], [-0.0, 7.1, 9.8], [0.0, 5.65, 11.8], [-2.0, 4.22, 11.75], [-2.0, 2.84, 13.78], [0.0, 7.09, 13.78], [0.0, 5.67, 15.77], [-2.0, 4.25, 15.77], [-2.0, 2.84, 17.77], [0.0, 7.09, 17.77], [0.0, 5.67, 19.77], [-2.0, 4.25, 19.77], [-2.0, 2.84, 21.77], [0.0, 7.09, 21.77], [0.0, 5.67, 23.77], [-2.0, 4.25, 23.77], [-1.97, 2.85, 25.78], [0.02, 7.11, 25.74], [0.05, 5.66, 27.69], [-1.91, 4.2, 27.83], [-1.95, 2.98, 30.07], [0.04, 7.26, 29.65], [-3.48, 7.11, 53.01], [-0.85, 2.32, 53.0], [-4.27, 10.27, 51.76], [-6.17, 7.62, 51.73], [2.0, 6.39, 51.81], [-2.36, 8.73, 51.81], [-2.23, 4.71, 51.76], [-0.1, 7.68, 51.73], [0.63, 4.64, 50.54], [-5.18, 4.95, 50.54], [-1.11, 1.64, 49.92], [-2.96, 7.63, 49.92], [-2.28, 4.54, 48.63], [-0.14, 7.56, 48.56], [-4.16, 6.1, 48.55], [-0.16, 3.32, 48.55], [-4.14, 10.37, 48.57], [-6.03, 7.71, 48.53], [-5.3, 4.59, 47.13], [0.8, 4.97, 47.12], [-3.08, 7.29, 46.79], [-0.99, 1.99, 46.79], [-4.25, 10.22, 45.41], [-6.14, 7.55, 45.32], [1.85, 6.12, 45.33], [-2.14, 8.96, 45.33], [-2.14, 4.69, 45.33], [-0.03, 7.69, 45.24], [0.7, 4.58, 43.86], [-5.19, 4.95, 43.86], [-1.08, 1.6, 43.53], [-2.98, 7.65, 43.53], [-2.25, 4.53, 42.15], [-0.14, 7.53, 42.06], [-4.14, 6.11, 42.06], [-0.14, 3.27, 42.06], [-4.14, 10.35, 42.07], [-6.02, 7.68, 41.98], [-5.29, 4.57, 40.6], [0.81, 4.94, 40.6], [-3.08, 7.26, 40.27], [-0.98, 1.96, 40.26], [-4.25, 10.19, 38.89], [-6.13, 7.52, 38.79], [1.86, 6.09, 38.8], [-2.13, 8.93, 38.8], [-2.14, 4.66, 38.8], [-0.02, 7.67, 38.72], [0.71, 4.55, 37.34], [-5.18, 4.93, 37.33], [-1.07, 1.57, 37.0], [-2.98, 7.62, 37.0], [-2.21, 4.54, 35.57], [-0.15, 7.47, 35.6], [-4.13, 6.06, 35.48], [-0.14, 3.21, 35.57], [-4.08, 10.37, 35.59], [-6.0, 7.6, 35.52], [-5.35, 4.47, 34.21], [0.99, 4.78, 34.22], [-3.21, 7.26, 33.34], [-0.94, 1.9, 33.63], [-4.18, 10.34, 32.31], [-6.03, 7.88, 32.53], [1.72, 5.96, 32.52], [-2.07, 9.09, 32.37], [-2.15, 4.36, 32.27], [-0.03, 7.55, 32.57], [0.62, 4.77, 30.97], [-4.93, 4.66, 30.88]], "largest_force_eV_per_A": 0.032}, "notes_on_the_results": {"warnings": ["In the slab of Ca₃GeO, the elements' potentials have shifted from the bulk's by amounts that differ by 0.28 eV, and their mean places its edges.", "Ca₃GeO's bare levels, and so the dipole, are those of its partly filled plane, and may be far from a real surface's. So may the line-up, where the crystals hardly bond."]}, "run_times": ["structure search with the learned potential PET-MAD and D3 (142 atoms): 438 s on 16 vCPUs (AMD EPYC).", "r²SCAN+rVV10 potentials and edges of a bulk crystal in our DFT code, 2 runs (4 to 10 atoms): 7 to 11 s each on 16 vCPUs (AMD EPYC, Intel Xeon).", "HSE06 band edges of a bulk crystal in our DFT code, 2 runs (4 to 10 atoms): 8 to 9 s each on 16 vCPUs (AMD EPYC).", "r²SCAN+rVV10 relaxation of a slab in our DFT code, 7 runs (70 to 142 atoms): 54 to 490 s each on 16 vCPUs (Intel Xeon).", "r²SCAN+rVV10 single point of a slab in our DFT code, 7 runs (70 to 142 atoms): 63 to 431 s each on 16 vCPUs (Intel Xeon)."]}